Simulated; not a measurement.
{"formula": "Ba2CePoO6", "space_group": "R-3", "property": "effective masses", "method": {"name": "r²SCAN without spin–orbit coupling or phonons, as the bare bands' conductivity masses, averaged over each edge's carriers at 300 K", "program": "The DFT code and BoltzTraP2 26.3.1"}, "notes": ["A carrier's mass is the harmonic mean over directions.", "The distance to the next band is the least at one k-point, among the states within 0.1 eV of the edge.", "Spin–orbit coupling on its heavy atoms can change the masses markedly.", "Values are capped at 50 mₑ. A heavier mass is only rough, and the interpolation's noise can make it far too light.", "Coordinates of k are in the reciprocal axes of the conventional cell.", "The remaining notes are on the crystal's structure and ground state.", "Nearly all the compounds of Po from which the hull is built are copies of like elements' compounds, so a missing competing phase is likelier than usual."], "caution": "Some of these results are doubtful; see the notes after them.", "values": {"electron_mass_mₑ": "over 50", "electron_density_of_states_mass_mₑ": "over 50", "conduction_bottom_at": "zone-boundary point k = (0, 0, 1.5)", "distance_to_the_next_conduction_band_eV": 0.24, "hole_mass_mₑ": 1.0, "hole_masses_by_direction_mₑ": {"in the ab plane": 1.1, "along c": 0.93}, "hole_density_of_states_mass_mₑ": 2.2, "effective_density_of_valence_states_at_300_K_per_cm3": 8.4e+19, "valence_top_at": "zone-boundary point k = (0.5, 0, 0.5)", "distance_to_the_next_valence_band_eV": 1.5}, "structure": {"cell": {"a": 6.256, "c": 15.105}, "sites": [["Ba", "6c", 0, 0, 0.251], ["Ce", "3a", 0, 0, 0], ["Po", "3b", 0, 0, 0.5], ["O", "18f", 0.0013, 0.4332, 0.2504]], "relaxed_in": "r²SCAN", "starting_structure": "a guess, made by putting other elements into another crystal's structure, with its cell estimated from like compounds, by learned potentials and a fit to DFT's volumes"}, "ground_state": {"method": "r²SCAN", "program": "dft", "energy_above_hull_meV_per_atom": 0, "magnetic_order": "none"}, "notes_on_the_results": {"notes": ["The conduction band comes within 0.02 eV of its bottom at the zone-boundary point k = (0.5, 0, 0.5) too.", "Electrons, whose edge lies at the zone-boundary point k = (0, 0, 1.5): 10000 mₑ in all directions. Their band comes within 0.02 eV of that edge at the zone-boundary point k = (0.5, 0, 0.5), where the gap counts as direct. Their density-of-states mass, with all bands and valleys, is 55 mₑ. At the edge's own wavevector, the next band lies 0.31 eV higher. Among the states within 0.1 eV of the edge, that vertical distance falls to about 0.24 eV.", "HSE06 puts the conduction bottom at zone-boundary point k = (0, 0.5, 1), so the electrons' masses may differ from these.", "The conduction band may be cerium's 4f, which r²SCAN misplaces.", "The remaining notes are on the crystal's structure and ground state.", "Spin–orbit coupling narrows the gap in r²SCAN little, if at all. In our tests on such compounds of Pb, Bi or Po, that gap was typically 20 to 30% narrower than HSE06's, which may itself be too wide."], "on_the_method": {"known_error": "We have no test on bands as narrow as its electrons', whose masses depend strongly on the functional, and whose real carriers often hop as small polarons."}}, "run_times": {"this_property": ["r²SCAN single point with band energies (10 atoms, 4×4×4 k-mesh, bands at 60 k-points): 22 s on 4 vCPUs (Intel Xeon).", "r²SCAN single point with band energies, 4 runs (10 atoms, 4×4×4 k-mesh): from 12 s (bands at 292 k-points) to 20 s (bands at 320 k-points) on 16 vCPUs (Intel Xeon), summing to 63 s.", "BoltzTraP2, band interpolation and Boltzmann transport (10 atoms, 7 bands, 585 irreducible k-points): 10 s on 4 vCPUs (AMD EPYC).", "Together these used 19 vCPU-minutes."]}}